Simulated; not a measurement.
{"material": "Fm-3m NbN(100) on P-31m CdAs₂O₆(10-10)", "family": "metals on semiconductors and insulators", "design": {"substrate": "CdAs2O6", "film": "NbN", "fit": 1}, "method": "One abrupt interface between two stoichiometric slabs in vacuum, at 0 K, with the film strained to the substrate. Indices are on the axes of each space group's standard setting. Each crystal was relaxed beforehand in r²SCAN+rVV10 in VASP. The learned potential PET-MAD ranked its faces and endings, and with D3 chose the arrangement, and but for magnetic metals and some other magnets set the film's thinning and inner displacements and each slab's far face, which DFT holds as they are. r²SCAN+rVV10 in our DFT code (PAW, 480 eV, dipole correction) relaxed up to 6 Å on each side of the interface, and the same atoms of each slab alone, for up to three pairs of endings. The values are those of the pair with the highest work of separation less the cost of its two cuts, which is the potential's less what the bare slabs gain in DFT. Band edges are those of the unstrained bulk crystals in HSE06, plus any spin–orbit shift from r²SCAN in VASP, lined up by the atoms' potentials in each slab's middle, and followed to the interface along any field there.", "check_against_measurements": {"summary": "The barriers were compared with published measurements on 249 pairs, whatever face was measured and with a pair's two barriers related by its measured gap, and were 0.45 eV off for electrons and 0.53 for holes (root mean square), with the largest misses on wide gaps. Their differences between two substrates under one metal beat predicting none, though for electrons only narrowly without the gaps of over 5 eV, but those between two metals on one substrate didn't: they were 0.44 eV off against 0.38, though 70% of those measured at 0.2 eV or more had the right sign. The works were compared with those of 62 pairs, mostly from liquid drops on ceramics or glass and then raised by 28% (the median by which the solid metals' calculated surface energies exceed their liquids' measured surface tensions), and were 0.76 J/m² too high on average, most of all on nitrides, SiC and diamond, and their differences were worse than predicting none (1.04 against 0.54 J/m²). The dipole is unchecked. Where two metals' barriers were calculated to differ by 0.65 eV or more, the measured difference was typically a third of that, so a ranking of metals is the calculation's, and may not hold in real contacts. The 25 electron barriers that were calculated at 0.6 eV or less, with 1.5 eV or more for holes, were 0.5 eV too low on average. About a fifth of the library was added after this comparison: most of its magnets, ordered alloys and semimetals, every crystal of over 24 atoms, and those with Pr, Nd or a noble gas. Eleven electron barriers with those metals, seven of them Cr's, were then 0.77 eV off, or 0.43 without Cr on BN, which was 2.2 eV too low. Three more were stopped unfinished.", "properties": {"electron barrier": {"bar": "missed, with an error in a change of substrate of 0.63 eV, against a bar of 0.40 and 1.31 for predicting no change", "least_change_taken_as_resolved": "0.65 eV"}, "hole barrier": {"bar": "missed, with an error in a change of substrate of 0.80 eV, against a bar of 0.40 and 1.71 for predicting no change", "least_change_taken_as_resolved": "0.8 eV"}}, "failed": {"a barrier's change between two metals on one substrate": "an error of 0.44 eV, against a bar of 0.40 and 0.38 for predicting no change", "work of separation": "an error in a change of 1.04 J/m², against a bar of 0.45 and 0.54 for predicting no change"}}, "known_limit": "Against measurements of liquid metals on crystals with a gap, this method's works of separation did worse than predicting no change. They are those of ideal, clean faces, and can be many times the measured ones, above all on diamond, SiC and nitrides.", "warnings": ["Nothing tests how far the two crystals would react in time, or whether this interface could be grown. Other faces, endings or oxygen contents can give very different values."], "caution": "Some of these results are doubtful; see the notes after them.", "substrate": {"formula": "CdAs2O6", "space_group": "P-31m", "lattice_lengths_A": [4.844, 4.844, 4.877], "face": "(10-10)", "cells_in_the_ending": 1, "outer_planes_before_relaxing": "AsO₂, CdO₂ at 1.6 Å, AsO₂ at 3.1 Å", "on_the_relaxed_bare_face": "each element's outermost atom lies at a depth of 0.0 Å for O, 1.1 Å for As and 2.0 Å for Cd", "hse06_gap_eV": 4.22, "r2scan_rvv10_gap_without_spin_orbit_coupling_eV": 3.05, "spin_orbit_coupling_included": true, "bare_ionisation_energy_eV": 10.49, "bare_electron_affinity_eV": 6.26}, "film": {"formula": "NbN", "space_group": "Fm-3m", "lattice_lengths_A": [4.404, 4.404, 4.404], "face": "(100)", "cells_in_the_ending": 1, "outer_planes_before_relaxing": "NbN, NbN at 2.2 Å", "on_the_relaxed_bare_face": "each element's outermost atom lies at a depth of 0.0 Å for N and 0.3 Å for Nb", "note": "The lattice lengths are the unstrained crystal's, and the bare levels the strained film's.", "bare_work_function_eV": 3.19}, "fit": "5 cells of NbN(100) on 2 of CdAs₂O₆(10-10), with [01-3] along [1-21-3], in 47.3 Å² and 150 atoms; the film is strained by −0.9% and −1.6% in the plane and +0.7% along its normal", "values": {"electron_barrier_eV": 0.31, "hole_barrier_eV": 3.91, "work_of_separation_J_per_m2": 3.21, "shortest_distance_across_A": 1.78, "interface_dipole_eV": -3.38}, "standard_errors": {"electron_barrier_eV": 0.2, "hole_barrier_eV": 0.2, "interface_dipole_eV": 0.2}, "definitions": {"electron_barrier_eV": "The substrate's conduction edge less the Fermi level.", "hole_barrier_eV": "The Fermi level less the substrate's valence edge.", "work_of_separation_J_per_m2": "The energy to part the interface into two relaxed slabs, with the film still strained.", "shortest_distance_across_A": "The shortest distance between an atom of the substrate and one of the film.", "interface_dipole_eV": "How far joining raises the film's levels against the substrate's, from where a common vacuum level puts them.", "standard_errors": "Rough allowances for tied endings, a field in a slab, charge in r²SCAN's bands or a semimetal's gap on the k-mesh. They aren't statistical, and leave out the method's own error."}, "search": ["the learned potential PET-MAD, with D3's dispersion, relaxed 32 placings, and has a work of separation of 3.04 J/m² for this one", "CdAs₂O₆ ends, before relaxing and in one cell of its face, in AsO₂, CdO₂ at 1.6 Å, AsO₂ at 3.1 Å", "NbN ends, before relaxing and in one cell of its face, in NbN, NbN at 2.2 Å"], "other_endings": [], "bonding": "shortest distance across 1.78 Å (Nb–O, the film's atom first); contacts within 1.17 times their covalent radii and 0.7 Å of both atoms' shortest: Nb–O 8.5 per nm² at 1.78–2.14 Å", "structure": {"cell_A": [[4.844, 4.877, 0.0], [-4.844, 4.877, 0.0], [0.0, 0.0, 48.0]], "symbols": "O O As Cd O O As O O O O As Cd O O As O O O O As Cd O O As O O O O As Cd O O As O O O O As Cd O O As O O O O As Cd O O As O O O O As Cd O O As O O O O As Cd O O As O O O O As Cd O O As O O O O As Cd O O As O O Nb N Nb N Nb N Nb N Nb N Nb N Nb N Nb N Nb N Nb N Nb N Nb N Nb N Nb N Nb N Nb N Nb N Nb N Nb N Nb N Nb N Nb N Nb N Nb N Nb N Nb N Nb N Nb N Nb N Nb N", "substrate_atoms": 90, "positions_from_the_learned_potential_A": [[-1.24, 6.32, 6.96], [1.26, 3.41, 6.94], [-2.42, 7.31, 7.56], [-0.0, 4.88, 8.57], [3.12, 3.44, 8.89], [-3.12, 6.31, 8.89], [-2.42, 7.31, 10.3], [0.92, 3.47, 10.41], [-0.92, 6.28, 10.41], [-3.33, 6.3, 11.5], [3.33, 3.46, 11.49], [-0.0, 2.44, 11.63], [-2.42, 4.88, 13.04], [0.6, 3.46, 13.04], [-0.6, 6.29, 13.04], [-0.0, 7.32, 14.44], [3.33, 3.46, 14.61], [-3.33, 6.29, 14.61], [-0.91, 6.29, 15.66], [0.91, 3.46, 15.66], [-2.42, 7.32, 15.83], [-0.0, 4.88, 17.23], [3.02, 3.46, 17.23], [-3.02, 6.29, 17.23], [2.42, 2.44, 18.63], [0.91, 3.46, 18.81], [-0.91, 6.29, 18.81], [-3.33, 6.29, 19.85], [3.33, 3.46, 19.85], [0.0, 2.44, 20.03], [-2.42, 4.88, 21.43], [0.6, 3.46, 21.43], [-0.6, 6.29, 21.43], [-0.0, 7.32, 22.78], [3.33, 3.47, 22.97], [-3.33, 6.3, 23.02], [-0.91, 6.31, 24.04], [0.9, 3.47, 24.1], [2.45, 2.48, 24.19], [-4.66, 4.87, 25.6], [3.16, 3.53, 25.58], [-2.94, 6.37, 25.63], [2.15, 2.78, 26.92], [-0.45, 4.16, 27.74], [-1.46, 6.88, 27.85], [-1.24, 1.44, 6.96], [1.26, 8.29, 6.94], [2.43, 7.31, 7.56], [4.84, 4.88, 8.57], [-1.72, 3.44, 8.89], [1.72, 6.31, 8.89], [2.42, 7.31, 10.3], [0.92, 8.35, 10.41], [-0.92, 1.4, 10.41], [1.51, 6.3, 11.5], [-1.51, 3.46, 11.49], [-0.0, 7.31, 11.63], [2.42, 4.88, 13.04], [0.6, 8.34, 13.04], [-0.6, 1.42, 13.04], [-0.0, 2.44, 14.44], [-1.51, 3.46, 14.61], [1.51, 6.29, 14.61], [-0.91, 1.42, 15.66], [0.91, 8.34, 15.66], [-2.42, 2.44, 15.83], [4.84, 4.88, 17.23], [-1.82, 3.46, 17.23], [1.82, 6.29, 17.23], [2.42, 7.32, 18.63], [0.91, 8.34, 18.81], [-0.91, 1.42, 18.81], [1.51, 6.29, 19.85], [-1.51, 3.46, 19.85], [0.0, 7.32, 20.03], [2.42, 4.88, 21.43], [0.6, 8.34, 21.43], [-0.6, 1.42, 21.43], [-0.0, 2.44, 22.81], [-1.52, 3.45, 23.03], [1.51, 6.28, 22.97], [-0.91, 1.41, 24.1], [0.9, 8.32, 24.04], [2.39, 7.27, 24.18], [-0.19, 4.89, 25.59], [-1.9, 3.39, 25.63], [1.66, 6.25, 25.59], [2.61, 7.02, 26.94], [1.36, 7.89, 27.8], [0.37, 0.86, 27.71], [-2.55, 5.01, 40.77], [-1.58, 6.96, 41.06], [-1.58, 6.96, 38.84], [-2.55, 5.01, 38.64], [-2.54, 5.01, 36.47], [-1.57, 6.96, 36.47], [-1.47, 6.8, 34.24], [-2.56, 4.9, 34.33], [-2.41, 5.05, 32.12], [-1.54, 7.06, 32.06], [-1.48, 6.82, 29.85], [-2.48, 4.95, 29.91], [-0.61, 8.91, 40.77], [0.36, 1.11, 41.06], [0.36, 1.11, 38.84], [-0.61, 8.91, 38.64], [-0.61, 8.91, 36.47], [0.36, 1.11, 36.47], [0.4, 1.05, 34.13], [-0.47, 8.76, 34.3], [-0.58, 8.99, 32.08], [0.48, 1.03, 31.9], [0.38, 1.0, 29.48], [-0.56, 8.86, 29.87], [-1.58, 2.08, 40.77], [-0.61, 4.03, 41.06], [-0.61, 4.04, 38.84], [-1.58, 2.09, 38.64], [-1.57, 2.08, 36.47], [-0.61, 4.03, 36.47], [-0.55, 4.12, 34.18], [-1.39, 2.16, 34.31], [-1.47, 1.97, 32.09], [-0.57, 3.95, 31.96], [-0.49, 4.04, 29.5], [-1.49, 2.06, 29.86], [0.36, 5.98, 40.77], [1.33, 7.93, 41.06], [1.33, 7.94, 38.84], [0.36, 5.99, 38.64], [0.36, 5.98, 36.47], [1.33, 7.93, 36.47], [1.47, 7.78, 34.28], [0.54, 5.9, 34.3], [0.29, 5.95, 32.11], [1.4, 7.91, 32.05], [1.35, 7.95, 29.79], [0.47, 5.93, 29.91], [1.33, 3.06, 40.77], [2.3, 5.01, 41.06], [2.3, 5.01, 38.84], [1.33, 3.06, 38.64], [1.33, 3.06, 36.47], [2.3, 5.01, 36.47], [2.54, 5.06, 34.28], [1.44, 3.06, 34.33], [1.3, 2.94, 32.1], [2.22, 4.94, 32.11], [2.43, 4.99, 30.06], [1.39, 3.0, 29.88]], "relaxed_positions_A": [[-1.24, 6.32, 6.96], [1.26, 3.41, 6.94], [-2.42, 7.31, 7.56], [-0.0, 4.88, 8.57], [3.12, 3.44, 8.89], [-3.12, 6.31, 8.89], [-2.42, 7.31, 10.3], [0.92, 3.47, 10.41], [-0.92, 6.28, 10.41], [-3.33, 6.3, 11.5], [3.33, 3.46, 11.49], [-0.0, 2.44, 11.63], [-2.42, 4.88, 13.04], [0.6, 3.46, 13.04], [-0.6, 6.29, 13.04], [0.0, 7.32, 14.44], [3.33, 3.46, 14.61], [-3.33, 6.29, 14.61], [-0.91, 6.29, 15.66], [0.91, 3.46, 15.66], [-2.42, 7.32, 15.83], [0.0, 4.88, 17.23], [3.02, 3.46, 17.23], [-3.02, 6.29, 17.23], [2.42, 2.44, 18.63], [0.91, 3.46, 18.81], [-0.91, 6.29, 18.81], [-3.33, 6.29, 19.85], [3.33, 3.46, 19.85], [0.0, 2.44, 20.03], [-2.42, 4.88, 21.43], [0.6, 3.46, 21.43], [-0.6, 6.29, 21.43], [-0.0, 7.32, 22.8], [3.34, 3.46, 22.96], [-3.32, 6.32, 23.01], [-0.91, 6.31, 24.02], [0.91, 3.5, 24.07], [2.44, 2.49, 24.2], [-4.57, 4.7, 25.83], [3.13, 3.54, 25.56], [-2.98, 6.38, 25.61], [2.14, 2.76, 26.94], [-0.51, 4.11, 27.7], [-1.44, 6.86, 27.79], [-1.24, 1.44, 6.96], [1.26, 8.29, 6.94], [2.43, 7.31, 7.56], [4.84, 4.88, 8.57], [-1.72, 3.44, 8.89], [1.72, 6.31, 8.89], [2.42, 7.31, 10.3], [0.92, 8.35, 10.41], [-0.92, 1.4, 10.41], [1.51, 6.3, 11.5], [-1.51, 3.46, 11.49], [-0.0, 7.31, 11.63], [2.42, 4.88, 13.04], [0.6, 8.34, 13.04], [-0.6, 1.42, 13.04], [0.0, 2.44, 14.44], [-1.51, 3.46, 14.61], [1.51, 6.29, 14.61], [-0.91, 1.42, 15.66], [0.91, 8.34, 15.66], [-2.42, 2.44, 15.83], [4.84, 4.88, 17.23], [-1.82, 3.46, 17.23], [1.82, 6.29, 17.23], [2.42, 7.32, 18.63], [0.91, 8.34, 18.81], [-0.91, 1.42, 18.81], [1.51, 6.29, 19.85], [-1.51, 3.46, 19.85], [0.0, 7.32, 20.03], [2.42, 4.88, 21.43], [0.6, 8.34, 21.43], [-0.6, 1.42, 21.43], [0.0, 2.43, 22.84], [-1.51, 3.44, 23.01], [1.5, 6.28, 22.96], [-0.91, 1.39, 24.08], [0.9, 8.33, 24.03], [2.4, 7.26, 24.19], [-0.19, 4.94, 25.65], [-1.88, 3.39, 25.6], [1.69, 6.25, 25.58], [2.58, 7.1, 26.98], [1.32, 8.02, 27.7], [0.41, 1.0, 27.74], [-2.51, 5.03, 40.72], [-1.55, 6.98, 41.01], [-1.54, 6.98, 38.79], [-2.52, 5.03, 38.59], [-2.51, 5.03, 36.42], [-1.54, 6.98, 36.42], [-1.52, 6.84, 34.28], [-2.68, 4.98, 34.24], [-2.33, 5.09, 32.05], [-1.55, 7.13, 32.09], [-1.45, 6.88, 29.87], [-2.48, 4.99, 29.86], [-0.58, 8.93, 40.72], [0.39, 1.13, 41.01], [0.39, 1.13, 38.79], [-0.58, 8.93, 38.59], [-0.57, 8.93, 36.42], [0.4, 1.13, 36.42], [0.28, 1.12, 34.14], [-0.52, 8.8, 34.21], [-0.56, 9.05, 31.98], [0.52, 1.08, 31.9], [0.4, 1.11, 29.53], [-0.57, 8.92, 29.76], [-1.55, 2.1, 40.72], [-0.58, 4.05, 41.01], [-0.58, 4.06, 38.79], [-1.55, 2.1, 38.59], [-1.54, 2.1, 36.42], [-0.57, 4.05, 36.42], [-0.62, 4.23, 34.19], [-1.48, 2.27, 34.18], [-1.51, 1.97, 31.95], [-0.55, 3.97, 31.95], [-0.52, 4.07, 29.48], [-1.48, 2.15, 29.77], [0.39, 6.0, 40.72], [1.36, 7.95, 41.01], [1.36, 7.96, 38.79], [0.39, 6.01, 38.59], [0.4, 6.0, 36.42], [1.37, 7.95, 36.42], [1.39, 7.83, 34.24], [0.52, 5.96, 34.15], [0.31, 6.04, 31.91], [1.41, 7.99, 32.05], [1.3, 7.96, 29.85], [0.5, 5.94, 29.69], [1.36, 3.08, 40.72], [2.33, 5.03, 41.01], [2.33, 5.03, 38.79], [1.36, 3.08, 38.59], [1.37, 3.08, 36.42], [2.33, 5.03, 36.42], [2.52, 5.1, 34.3], [1.38, 3.11, 34.26], [1.28, 3.0, 32.07], [2.22, 4.96, 32.12], [2.44, 5.06, 30.0], [1.38, 3.05, 29.86]], "largest_force_eV_per_A": 0.232}, "notes_on_the_results": {"warnings": ["The Fermi level has reached r²SCAN's own conduction band, whose carriers hold it back, so the barriers are less sure. The edges are read just behind the relaxed atoms.", "The joined cell has rearranged, moving an atom of O in CdAs₂O₆ by 1.6 Å, and another search could end elsewhere.", "The crystals have begun to react or mix, and the values include that. These atoms have lost at least half of their shortest bonds to their own crystal, and are bonded to the other: 2 O of CdAs₂O₆ (from As to Nb).", "Alone, the slab of CdAs₂O₆ has rearranged, moving an atom of O by 1.3 Å, much as in the joined cell. Its bare levels are that slab's, and the work is measured against it."]}, "run_times": ["structure search with the learned potential PET-MAD and D3 (150 atoms): 505 s on 16 vCPUs (AMD EPYC).", "r²SCAN+rVV10 potentials and edges of a bulk crystal in our DFT code (9 atoms): 6 s on 16 vCPUs (AMD EPYC).", "HSE06 band edges of a bulk crystal in our DFT code (9 atoms): 12 s on 16 vCPUs (AMD EPYC).", "r²SCAN+rVV10 relaxation of a slab in our DFT code, 4 runs (60 to 150 atoms): 50 to 954 s each on 16 vCPUs (AMD EPYC, Intel Xeon).", "r²SCAN+rVV10 single point of a slab in our DFT code (150 atoms): 257 s on 60 vCPUs (Intel Xeon).", "r²SCAN+rVV10 single point of a slab in our DFT code, 2 runs (60 to 90 atoms): 68 to 108 s each on 16 vCPUs (AMD EPYC, Intel Xeon)."]}